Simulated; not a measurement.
{"material": "Pm-3m SmRh(110) on F-43m ZnTe(110)", "family": "metals on semiconductors and insulators", "design": {"substrate": "ZnTe", "film": "SmRh", "fit": 1}, "method": "One abrupt interface between two stoichiometric slabs in vacuum, at 0 K, with the film strained to the substrate. Indices are on the axes of each space group's standard setting. Each crystal was relaxed beforehand in r²SCAN+rVV10 in VASP. The learned potential PET-MAD ranked its faces and endings, and with D3 chose the arrangement, and but for magnetic metals and some other magnets set the film's thinning and inner displacements and each slab's far face, which DFT holds as they are. r²SCAN+rVV10 in our DFT code (PAW, 480 eV, dipole correction) relaxed up to 6 Å on each side of the interface, and the same atoms of each slab alone, for up to three pairs of endings. The values are those of the pair with the highest work of separation less the cost of its two cuts, which is the potential's less what the bare slabs gain in DFT. Band edges are those of the unstrained bulk crystals in HSE06, plus any spin–orbit shift from r²SCAN in VASP, lined up by the atoms' potentials in each slab's middle, and followed to the interface along any field there.", "check_against_measurements": {"summary": "The barriers were compared with published measurements on 249 pairs, whatever face was measured and with a pair's two barriers related by its measured gap, and were 0.45 eV off for electrons and 0.53 for holes (root mean square), with the largest misses on wide gaps. Their differences between two substrates under one metal beat predicting none, though for electrons only narrowly without the gaps of over 5 eV, but those between two metals on one substrate didn't: they were 0.44 eV off against 0.38, though 70% of those measured at 0.2 eV or more had the right sign. The works were compared with those of 62 pairs, mostly from liquid drops on ceramics or glass and then raised by 28% (the median by which the solid metals' calculated surface energies exceed their liquids' measured surface tensions), and were 0.76 J/m² too high on average, most of all on nitrides, SiC and diamond, and their differences were worse than predicting none (1.04 against 0.54 J/m²). The dipole is unchecked. Where two metals' barriers were calculated to differ by 0.65 eV or more, the measured difference was typically a third of that, so a ranking of metals is the calculation's, and may not hold in real contacts. The 25 electron barriers that were calculated at 0.6 eV or less, with 1.5 eV or more for holes, were 0.5 eV too low on average. About a fifth of the library was added after this comparison: most of its magnets, ordered alloys and semimetals, every crystal of over 24 atoms, and those with Pr, Nd or a noble gas. Eleven electron barriers with those metals, seven of them Cr's, were then 0.77 eV off, or 0.43 without Cr on BN, which was 2.2 eV too low. Three more were stopped unfinished.", "properties": {"electron barrier": {"bar": "missed, with an error in a change of substrate of 0.63 eV, against a bar of 0.40 and 1.31 for predicting no change", "least_change_taken_as_resolved": "0.65 eV"}, "hole barrier": {"bar": "missed, with an error in a change of substrate of 0.80 eV, against a bar of 0.40 and 1.71 for predicting no change", "least_change_taken_as_resolved": "0.8 eV"}}, "failed": {"a barrier's change between two metals on one substrate": "an error of 0.44 eV, against a bar of 0.40 and 0.38 for predicting no change", "work of separation": "an error in a change of 1.04 J/m², against a bar of 0.45 and 0.54 for predicting no change"}}, "warnings": ["The 4f electrons of Sm are held in the core, as for a trivalent atom, by pslibrary's PAW files with an added f projector that was set by agreement with VASP.", "Nothing tests how far the two crystals would react in time, or whether this interface could be grown. Other faces, endings or oxygen contents can give very different values."], "caution": "Some of these results are doubtful; see the notes after them.", "substrate": {"formula": "ZnTe", "space_group": "F-43m", "lattice_lengths_A": [6.085, 6.085, 6.085], "face": "(110)", "cells_in_the_ending": 1, "outer_planes_before_relaxing": "ZnTe, ZnTe at 2.2 Å", "on_the_relaxed_bare_face": "each element's outermost atom lies at a depth of 0.0 Å for Te and 0.7 Å for Zn", "hse06_gap_eV": 2.03, "r2scan_rvv10_gap_without_spin_orbit_coupling_eV": 1.83, "spin_orbit_coupling_included": true, "bare_ionisation_energy_eV": 5.37, "bare_electron_affinity_eV": 3.34}, "film": {"formula": "SmRh", "space_group": "Pm-3m", "lattice_lengths_A": [3.468, 3.468, 3.468], "face": "(110)", "cells_in_the_ending": 1, "outer_planes_before_relaxing": "SmRh, SmRh at 2.5 Å", "on_the_relaxed_bare_face": "each element's outermost atom lies at a depth of 0.0 Å for Sm and 0.3 Å for Rh", "note": "The lattice lengths are the unstrained crystal's, and the bare levels the strained film's.", "bare_work_function_eV": 3.44}, "fit": "3 cells of SmRh(110) on 2 of ZnTe(110), with [1-11] along [001], in 52.4 Å² and 66 atoms; the film is strained by +1.3% and +1.3% in the plane and −1.2% along its normal", "values": {"electron_barrier_eV": 0.83, "hole_barrier_eV": 1.21, "work_of_separation_J_per_m2": 1.68, "shortest_distance_across_A": 2.44, "interface_dipole_eV": -0.72}, "standard_errors": {}, "definitions": {"electron_barrier_eV": "The substrate's conduction edge less the Fermi level.", "hole_barrier_eV": "The Fermi level less the substrate's valence edge.", "work_of_separation_J_per_m2": "The energy to part the interface into two relaxed slabs, with the film still strained.", "shortest_distance_across_A": "The shortest distance between an atom of the substrate and one of the film.", "interface_dipole_eV": "How far joining raises the film's levels against the substrate's, from where a common vacuum level puts them."}, "search": ["the learned potential PET-MAD, with D3's dispersion, relaxed 32 placings, and has a work of separation of 1.78 J/m² for this one", "ZnTe ends, before relaxing and in one cell of its face, in ZnTe, ZnTe at 2.2 Å", "SmRh ends, before relaxing and in one cell of its face, in SmRh, SmRh at 2.5 Å", "the potential has no spin, and was given Y in place of Sm"], "other_endings": [], "bonding": "shortest distance across 2.44 Å (Rh–Zn, the film's atom first); contacts within 1.17 times their covalent radii and 0.7 Å of both atoms' shortest: Rh–Zn 3.8 per nm² at 2.44–2.53 Å, Rh–Te 3.8 per nm² at 2.68–2.96 Å, Sm–Zn 1.9 per nm² at 3.02 Å, Sm–Te 7.6 per nm² at 3.08–3.28 Å", "structure": {"cell_A": [[0.0, 6.085, 0.0], [-8.606, 0.0, 0.0], [0.0, 0.0, 43.2]], "symbols": "Zn Te Zn Te Zn Te Zn Te Zn Te Zn Te Zn Te Zn Te Zn Te Zn Te Zn Te Zn Te Zn Te Zn Te Zn Te Zn Te Zn Te Zn Te Sm Rh Sm Rh Sm Rh Sm Rh Sm Rh Sm Rh Sm Rh Sm Rh Sm Rh Sm Rh Sm Rh Sm Rh Sm Rh Sm Rh Sm Rh", "substrate_atoms": 36, "positions_from_the_learned_potential_A": [[-4.31, 5.62, 7.83], [-2.15, 4.4, 7.1], [-2.15, 3.06, 9.36], [-4.31, 1.53, 9.47], [-4.3, 6.07, 11.61], [-2.15, 4.55, 11.57], [-2.15, 3.04, 13.74], [-4.3, 1.52, 13.74], [-4.3, 0.0, 15.89], [-2.15, 4.56, 15.89], [-2.15, 3.04, 18.04], [-4.3, 1.52, 18.04], [-4.29, 0.01, 20.18], [-2.16, 4.56, 20.21], [-2.14, 3.06, 22.35], [-4.29, 1.51, 22.37], [-4.47, 0.11, 24.58], [-2.23, 4.47, 24.58], [-0.01, 5.62, 7.83], [-6.46, 4.4, 7.1], [-6.46, 3.06, 9.36], [-0.0, 1.53, 9.47], [-8.61, 6.07, 11.61], [-6.45, 4.55, 11.57], [-6.45, 3.04, 13.74], [0.0, 1.52, 13.74], [0.0, 0.0, 15.89], [-6.45, 4.56, 15.89], [-6.45, 3.04, 18.04], [0.0, 1.52, 18.04], [-0.01, 6.06, 20.16], [-6.45, 4.59, 20.16], [-6.44, 2.99, 22.21], [-0.01, 1.53, 22.3], [-8.45, 0.7, 24.77], [-6.55, 4.54, 24.38], [-8.34, 4.53, 36.1], [-8.35, 1.48, 35.87], [-6.91, 0.47, 33.74], [-1.18, 5.54, 33.83], [-8.35, 4.52, 31.43], [-8.35, 1.48, 31.43], [-6.89, 0.44, 29.11], [-1.18, 5.54, 29.1], [-8.45, 4.4, 26.74], [-8.24, 1.54, 27.06], [-2.61, 0.47, 36.1], [-2.61, 3.51, 35.87], [-1.17, 2.5, 33.74], [-4.04, 1.48, 33.83], [-2.61, 0.47, 31.43], [-2.61, 3.51, 31.43], [-1.19, 2.51, 29.19], [-4.05, 1.5, 29.04], [-2.48, 0.61, 26.76], [-2.76, 3.36, 26.95], [-5.48, 2.5, 36.1], [-5.48, 5.53, 35.87], [-4.04, 4.52, 33.74], [-6.91, 3.51, 33.83], [-5.48, 2.5, 31.43], [-5.48, 5.54, 31.43], [-4.06, 4.54, 29.07], [-6.9, 3.49, 29.03], [-5.49, 2.45, 26.58], [-5.44, 5.61, 26.85]], "relaxed_positions_A": [[-4.31, 5.62, 7.83], [-2.15, 4.4, 7.1], [-2.15, 3.06, 9.36], [-4.31, 1.53, 9.47], [-4.3, 6.07, 11.61], [-2.15, 4.55, 11.57], [-2.15, 3.04, 13.74], [-4.3, 1.52, 13.74], [-4.3, 0.0, 15.89], [-2.15, 4.56, 15.89], [-2.15, 3.04, 18.04], [-4.3, 1.52, 18.04], [-4.3, 0.02, 20.2], [-2.17, 4.57, 20.19], [-2.17, 3.04, 22.33], [-4.3, 1.5, 22.37], [-4.42, 0.03, 24.58], [-2.26, 4.42, 24.58], [-0.01, 5.62, 7.83], [-6.46, 4.4, 7.1], [-6.46, 3.06, 9.36], [-0.0, 1.53, 9.47], [-8.61, 6.07, 11.61], [-6.45, 4.55, 11.57], [-6.45, 3.04, 13.74], [0.0, 1.52, 13.74], [0.0, 0.0, 15.89], [-6.45, 4.56, 15.89], [-6.45, 3.04, 18.04], [0.0, 1.52, 18.04], [-0.01, 6.06, 20.18], [-6.45, 4.58, 20.16], [-6.46, 2.99, 22.23], [-0.03, 1.54, 22.3], [-8.34, 0.74, 24.79], [-6.57, 4.62, 24.33], [-8.34, 4.53, 36.24], [-8.34, 1.48, 36.01], [-6.91, 0.47, 33.88], [-1.17, 5.54, 33.97], [-8.34, 4.53, 31.57], [-8.34, 1.48, 31.57], [-6.89, 0.43, 29.17], [-1.18, 5.56, 29.15], [-8.48, 4.35, 26.74], [-8.18, 1.59, 27.07], [-2.6, 0.47, 36.24], [-2.61, 3.51, 36.01], [-1.17, 2.5, 33.88], [-4.04, 1.48, 33.97], [-2.61, 0.47, 31.57], [-2.61, 3.51, 31.57], [-1.18, 2.52, 29.28], [-4.05, 1.5, 29.11], [-2.41, 0.63, 26.75], [-2.86, 3.3, 26.94], [-5.47, 2.5, 36.24], [-5.48, 5.54, 36.01], [-4.04, 4.53, 33.88], [-6.91, 3.51, 33.97], [-5.48, 2.5, 31.57], [-5.48, 5.54, 31.57], [-4.05, 4.56, 29.13], [-6.88, 3.49, 29.11], [-5.5, 2.46, 26.56], [-5.4, 5.62, 26.86]], "largest_force_eV_per_A": 0.014}, "notes_on_the_results": {"known_limit": "Against measurements of liquid metals on crystals with a gap, this method's works of separation did worse than predicting no change. They are those of ideal, clean faces, and can be many times the measured ones, above all on diamond, SiC and nitrides. Where our DFT code holds a lanthanide's 4f shell in the core, it uses pslibrary's PAW files with an added f projector. That projector was set by agreement with VASP, so a repeat in VASP isn't wholly independent. Our DFT code often warns that a k-mesh, which is shifted off Γ, lacks the crystal's symmetry. For 107 bulk crystals with that warning, the HSE06 gaps were within 0.1 eV of VASP's. Its effect on the slabs is untested. "}, "run_times": ["structure search with the learned potential PET-MAD and D3 (66 atoms): 73 s on 16 vCPUs (AMD EPYC).", "r²SCAN+rVV10 potentials and edges of a bulk crystal in our DFT code (2 atoms): 4 s on 16 vCPUs (AMD EPYC).", "HSE06 band edges of a bulk crystal in our DFT code (2 atoms): 26 s on 16 vCPUs (Intel Xeon).", "r²SCAN+rVV10 relaxation of a slab in our DFT code, 3 runs (30 to 66 atoms): 30 to 261 s each on 16 vCPUs (Intel Xeon).", "r²SCAN+rVV10 single point of a slab in our DFT code, 3 runs (30 to 66 atoms): 33 to 220 s each on 16 vCPUs (Intel Xeon)."]}